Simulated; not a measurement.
{"material": "amorphous Si₈₁Sr₁₉ oxide", "family": "silicate, aluminate and oxynitride glasses", "design": {"Al": 0, "Mg": 0, "Sr": 19, "La": 0, "Y": 0, "Sc": 0, "Ta": 0, "Ti": 0, "nitrogen": 0}, "nominal_atomic_percent": {"Si": 28.83, "Sr": 6.76, "O": 64.41}, "method": "One small cell of this glass, which a learned potential quenched from the melt. r²SCAN in the DFT code relaxed the atoms without spin, in a cell whose volume the potential had set, and HSE06 was run on the result. A gap lies between a cell's highest filled and lowest empty levels at Γ, so tail and defect states count. The formation energy is from the elements' crystals and O₂ and N₂ molecules, with no correction. The quench is many orders of magnitude faster than any real melt's, and the glass has no hydrogen or pores, so a deposited film may be denser or lighter. This composition may crystallise or unmix when it is really melted.", "check_against_measurements": "None of these values has been checked against measurements.", "atoms_in_the_cell": {"O": 51, "Si": 23, "Sr": 5}, "shows_crystalline_order": false, "formation_energy_ev_per_atom": -2.97, "r2scan_gap_ev": 4.503, "hse06_gap_ev": 5.564, "relaxation": {"converged": true, "steps": 7, "energy_change_ev": -0.116, "largest_force_left_ev_per_angstrom": 0.034}, "structure_from_the_learned_potential": {"cubic_cell_side_angstrom": 10.607, "positions_angstrom": {"O": [[3.182, 8.446, 2.609], [3.913, 2.23, 0.931], [2.006, 7.737, 4.725], [4.544, 6.771, 3.814], [5.957, 3.832, 5.002], [5.107, 9.065, 4.888], [9.925, 5.221, 8.675], [1.719, 6.529, 2.364], [0.824, 9.216, 6.523], [5.929, 3.051, 2.314], [4.372, 7.54, 0.449], [2.365, 3.371, 8.172], [2.672, 5.314, 4.307], [1.864, 0.98, 7.41], [5.766, 8.714, 2.387], [8.555, 9.943, 4.008], [0.038, 5.164, 0.725], [0.523, 9.936, 4.036], [3.386, 9.605, 6.867], [1.974, 3.989, 2.075], [4.397, 10.229, 0.84], [4.39, 2.219, 7.001], [7.232, 7.571, 4.207], [10.069, 1.206, 5.636], [6.087, 2.993, 10.269], [8.338, 4.318, 10.58], [1.927, 0.382, 0.497], [1.683, 9.443, 8.958], [2.46, 5.71, 0.007], [0.274, 8.838, 0.517], [6.02, 9.837, 7.167], [10.272, 0.391, 9.732], [8.127, 2.671, 8.437], [4.813, 7.447, 6.948], [9.009, 6.989, 10.539], [3.667, 1.087, 9.248], [8.123, 1.558, 0.172], [6.481, 7.954, 8.922], [1.192, 3.031, 4.404], [3.738, 2.957, 3.821], [9.703, 1.723, 3.387], [4.735, 4.894, 0.862], [6.531, 5.556, 7.457], [8.279, 8.33, 6.992], [5.915, 1.333, 4.232], [9.111, 7.917, 2.38], [4.545, 6.01, 9.032], [9.903, 7.78, 4.852], [7.843, 10.351, 8.778], [8.45, 9.626, 0.58], [9.541, 3.768, 5.57]], "Si": [[3.132, 1.988, 7.949], [2.837, 6.971, 3.526], [4.026, 6.04, 10.552], [4.326, 8.726, 1.536], [2.393, 3.852, 3.645], [7.271, 9.049, 7.947], [5.659, 7.953, 3.853], [1.932, 9.959, 7.43], [3.469, 0.846, 0.212], [1.52, 5.35, 1.29], [4.803, 9.007, 6.463], [5.721, 6.728, 8.144], [8.682, 0.2, 10.062], [5.124, 3.326, 0.922], [0.921, 10.045, 10.248], [9.5, 5.438, 10.197], [9.381, 8.269, 0.834], [10.254, 2.651, 4.71], [8.676, 8.274, 3.887], [7.687, 2.972, 9.935], [0.725, 8.625, 5.026], [5.396, 2.82, 3.905], [9.866, 0.32, 4.255]], "Sr": [[4.214, 4.666, 6.423], [6.831, 0.472, 2.249], [8.72, 5.938, 6.612], [10.583, 2.901, 7.88], [6.674, 1.822, 6.575]]}}, "structure_relaxed_by_dft": {"cubic_cell_side_angstrom": 10.607, "positions_angstrom": {"O": [[3.174, 8.488, 2.65], [3.919, 2.212, 0.892], [2.008, 7.707, 4.735], [4.562, 6.777, 3.778], [5.925, 3.829, 5.017], [5.117, 9.059, 4.905], [9.915, 5.231, 8.707], [1.771, 6.545, 2.317], [0.82, 9.211, 6.504], [5.916, 3.046, 2.309], [4.331, 7.52, 0.499], [2.38, 3.343, 8.198], [2.687, 5.315, 4.276], [1.886, 0.963, 7.374], [5.754, 8.747, 2.384], [8.566, 9.97, 4.036], [0.021, 5.188, 0.754], [0.523, 9.92, 4.016], [3.386, 9.536, 6.885], [1.961, 3.993, 2.06], [4.371, 10.212, 0.822], [4.388, 2.208, 6.971], [7.234, 7.611, 4.192], [10.113, 1.216, 5.641], [6.076, 3.034, 10.253], [8.335, 4.312, 0.002], [1.915, 0.38, 0.469], [1.653, 9.441, 8.943], [2.429, 5.681, 10.563], [0.268, 8.825, 0.503], [6.008, 9.837, 7.189], [10.251, 0.391, 9.748], [8.134, 2.678, 8.451], [4.891, 7.419, 6.945], [8.983, 6.993, 10.549], [3.677, 1.041, 9.215], [8.086, 1.551, 0.174], [6.507, 7.95, 8.936], [1.208, 3.06, 4.412], [3.734, 2.952, 3.791], [9.72, 1.725, 3.388], [4.679, 4.88, 0.881], [6.568, 5.523, 7.54], [8.254, 8.315, 6.982], [5.937, 1.35, 4.216], [9.12, 7.958, 2.386], [4.563, 6.008, 9.057], [9.913, 7.773, 4.83], [7.862, 10.341, 8.758], [8.441, 9.628, 0.568], [9.54, 3.767, 5.564]], "Si": [[3.145, 1.97, 7.93], [2.85, 6.954, 3.519], [3.999, 6.032, 10.56], [4.299, 8.738, 1.555], [2.405, 3.851, 3.621], [7.267, 9.043, 7.944], [5.653, 7.973, 3.844], [1.935, 9.95, 7.42], [3.461, 0.832, 0.181], [1.526, 5.35, 1.269], [4.819, 8.977, 6.483], [5.757, 6.709, 8.179], [8.661, 0.209, 10.056], [5.116, 3.327, 0.922], [0.899, 10.042, 10.237], [9.483, 5.438, 10.222], [9.369, 8.277, 0.829], [10.274, 2.664, 4.714], [8.678, 8.302, 3.895], [7.675, 2.985, 9.936], [0.735, 8.617, 5.004], [5.383, 2.83, 3.909], [9.895, 0.334, 4.265]], "Sr": [[4.198, 4.65, 6.466], [6.843, 0.518, 2.271], [8.723, 5.941, 6.64], [10.603, 2.957, 7.903], [6.668, 1.843, 6.563]]}}, "run_times": ["a learned potential's quench at 7 K/ps in LAMMPS, 4 melts to a run, 4 runs (399 atoms): 4,947 to 5,029 s each on 4 vCPUs (AMD EPYC).", "a learned potential's quench of 6 small cells in LAMMPS (79 atoms): 278 s on 4 vCPUs (AMD EPYC).", "r²SCAN relaxation, 6 runs (79 to 81 atoms): 33 to 74 s each on 16 vCPUs (AMD EPYC, Intel Xeon).", "r²SCAN single point, 6 runs (79 to 81 atoms): 6 to 11 s each on 16 vCPUs (AMD EPYC, Intel Xeon).", "HSE06 single point, 6 runs (79 to 81 atoms): 20 to 70 s each on 16 vCPUs (AMD EPYC, Intel Xeon)."]}